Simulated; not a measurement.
{"series": "Adsorption of single atoms on W(110), with half a layer of O in threefold hollows (2×1), beyond DFT", "what_changes": "the element", "about": "These values are gathered from the members' own records, and the series may have further members that aren't given here. A pair of members is compared in the methods that have both. The methods disagree on it if two put it in opposite orders, each by more than any stated margin, and it's otherwise too close to tell if one is within that margin. Signs are counted likewise. A percentage is null where the mean size is within the margin. Agreement between methods doesn't show that they're right.", "quantities": [{"quantity": "adsorption energy, in eV", "methods_and_checks": ["Plane-wave PAW DFT, with one adsorbate in a periodic slab's cell. A learned potential proposed the poses, r²SCAN+rVV10 relaxed the best, and the other functionals took its lowest structure, which they relaxed again on metals and left as it was elsewhere, so another form may be lower in them. Each value is for the lowest structure found in which the adsorbate stays whole, counted from the clean slab and the free adsorbate, and is negative for binding. A member that reacted in every start, or in effect in its lowest structure, is missing. Reactions weren't searched for and no barrier was calculated, so a member with no remark on a lower product may be only metastable too. Members can also differ in their cell, as each one's coverage shows, and unlike surfaces in their slab's thickness and in how fully they're ended. The methods beyond DFT are single points on r²SCAN+rVV10's structures. The RPA takes the whole slab and PBEsol's orbitals, and rSE adds renormalised single excitations. A CCSD(T)-corrected value is RPA+rSE's on the slab, or failing that r²SCAN+rVV10's, plus CCSD(T)'s difference from it on a capped cluster."], "members": [{"member": "H", "note": "0.9 per nm²; H bonded to the surface's W at 1.86 Å; in r²SCAN+rVV10 its class is unchecked against measurements; in RPA its class is unchecked against measurements", "RPA": -2.76, "r²SCAN+rVV10": -2.88, "rev-vdW-DF2": -2.88, "vdW-DF2": -2.64, "RPBE": -2.63}, {"member": "N", "note": "0.9 per nm²; N bonded to the surface's W at 1.95 Å, with 2 W–O bonds of the slab opened; in r²SCAN+rVV10 its class is unchecked against measurements; in RPA its class is unchecked against measurements", "RPA": -5.87, "r²SCAN+rVV10": -6.21, "rev-vdW-DF2": -6.43, "vdW-DF2": -5.91, "RPBE": -5.96}, {"member": "O", "note": "0.9 per nm²; O bonded to the surface's W at 2.04 Å, with 2 W–O bonds of the slab opened; in r²SCAN+rVV10 its class is unchecked against measurements; in RPA its class is unchecked against measurements", "RPA": -6.22, "r²SCAN+rVV10": -6.87, "rev-vdW-DF2": -6.96, "vdW-DF2": -6.35, "RPBE": -6.3}, {"member": "F", "note": "0.9 per nm²; F bonded to the surface's W at 2.08 Å; in r²SCAN+rVV10 its class is unchecked against measurements; in RPA its class is unchecked against measurements", "RPA": -4.14, "r²SCAN+rVV10": -4.88, "rev-vdW-DF2": -4.92, "vdW-DF2": -4.6, "RPBE": -4.39}, {"member": "Cl", "note": "0.9 per nm²; Cl bonded to the surface's W at 2.47 Å; in r²SCAN+rVV10 its class is unchecked against measurements; in RPA its class is unchecked against measurements", "RPA": -3.4, "r²SCAN+rVV10": -3.96, "rev-vdW-DF2": -3.81, "vdW-DF2": -3.2, "RPBE": -3.21}], "agreement": {"margin": 0.05, "all methods": {"on_each_member's_sign": {"agree": 5, "disagree": 0}, "on_each_pair's_order": {"agree": 10, "disagree": 0}}, "r²SCAN+rVV10 against RPA": {"on_each_member's_sign": {"agree": 5, "disagree": 0}, "on_each_pair's_order": {"agree": 10, "disagree": 0}, "mean_difference": -0.482, "mean_absolute_difference_as_percent_of_the_mean_size": 10.8, "mean_absolute_difference_in_changes_between_members_as_percent_of_their_mean_size": 16.5}, "rev-vdW-DF2 against RPA": {"on_each_member's_sign": {"agree": 5, "disagree": 0}, "on_each_pair's_order": {"agree": 10, "disagree": 0}, "mean_difference": -0.522, "mean_absolute_difference_as_percent_of_the_mean_size": 11.7, "mean_absolute_difference_in_changes_between_members_as_percent_of_their_mean_size": 17.6}, "vdW-DF2 against RPA": {"on_each_member's_sign": {"agree": 5, "disagree": 0}, "on_each_pair's_order": {"agree": 10, "disagree": 0}, "mean_difference": -0.062, "mean_absolute_difference_as_percent_of_the_mean_size": 4.2, "mean_absolute_difference_in_changes_between_members_as_percent_of_their_mean_size": 16.7}, "RPBE against RPA": {"on_each_member's_sign": {"agree": 5, "disagree": 0}, "on_each_pair's_order": {"agree": 10, "disagree": 0}, "mean_difference": -0.02, "mean_absolute_difference_as_percent_of_the_mean_size": 3.3, "mean_absolute_difference_in_changes_between_members_as_percent_of_their_mean_size": 11.7}}}]}